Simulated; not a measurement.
{"series": "Selective deposition: each precursor on a layer of Hhfac [hexafluoroacetylacetone (enol)] on amorphous Si₃N₄ with 4.3 NH₂ and 4.3 NH per nm²", "what_changes": "the precursor", "about": "These values are gathered from the members' own records, and the series may have further members that aren't given here. A pair of members is compared in the methods that have both. The methods disagree on it if two put it in opposite orders, each by more than any stated margin, and it's otherwise too close to tell if one is within that margin. Signs are counted likewise. A percentage is null where the mean size is within the margin. Agreement between methods doesn't show that they're right.", "quantities": [{"quantity": "the whole precursor's adsorption energy on the full layer, in eV", "methods_and_checks": ["Plane-wave PAW DFT on slabs in the DFT code. Learned potentials proposed the structures, r²SCAN+rVV10 converged them, and any other method is a single point on those. Energies have no zero-point terms. Each member has the fastest of its searched reactions, by transition-state theory at 250 °C and 10 Pa, so the sort can change along the series. A product can fall back until its by-product leaves, or until a further step uses it up, which is assumed to take a second. An H atom that splits off an arriving molecule on a metal is assumed not to return. The layer is one packing in a small periodic cell, on an ideal slab, and a missing molecule repeats in every cell. A real layer has a range of gaps, and boundaries and dirt, and can spread aside to make room. A co-reactant can also change it, as by hydrolysing a silane's remaining ligands. So these numbers don't say whether a real film grows. No barrier in a layer has been checked against a measurement. Forty cases on layers were searched again, from another seed and with twice the effort. In r²SCAN+rVV10, 76 bound states moved by 0.06 eV on average (5% of the binding), and three were lower by 0.2 to 0.9 eV. 126 reactions' tops moved by 0.15 eV (13% of their mean distance from the gas's level): 12 were lower by 0.2 to 1.3 eV, and 14 higher by 0.2 to 1.0. So the fastest rate at 250 °C moved over a hundredfold on 17 of 75 faces. Both searches share their potentials and their rules for sites, and can miss the same path. These are calculated steps on ideal slabs, and no forecast of whether or where a film grows, even where the methods agree. A rule that we built on such steps called 22 of 50 published cases of selective deposition rightly (44%), where always saying “no selectivity” gets 25."], "members": [{"member": "Hf(NMe₂)₄ [tetrakis(dimethylamido)hafnium]", "r²SCAN+rVV10": -0.76, "rev-vdW-DF2": -0.57, "optB88-vdW": -0.99, "HSE06-D3(BJ)": -0.59}, {"member": "HfCl₄ [hafnium tetrachloride]", "r²SCAN+rVV10": -0.9, "rev-vdW-DF2": -0.54, "optB88-vdW": -0.83, "HSE06-D3(BJ)": -0.83}, {"member": "HfCp(NMe₂)₃ [(cyclopentadienyl)tris(dimethylamido)hafnium]", "r²SCAN+rVV10": -0.72, "rev-vdW-DF2": -0.58, "optB88-vdW": -0.93, "HSE06-D3(BJ)": -0.6}, {"member": "Mo(CO)₆ [hexacarbonylmolybdenum]", "r²SCAN+rVV10": -0.53, "rev-vdW-DF2": -0.36, "optB88-vdW": -0.65, "HSE06-D3(BJ)": -0.41, "ωB97M-V": -0.5}, {"member": "MoCl₅ [molybdenum pentachloride]", "r²SCAN+rVV10": -0.66, "rev-vdW-DF2": -0.49, "optB88-vdW": -0.8, "HSE06-D3(BJ)": -0.51}, {"member": "MoO₂Cl₂ [dichlorodioxomolybdenum]", "r²SCAN+rVV10": -0.48, "rev-vdW-DF2": -0.33, "optB88-vdW": -0.53, "HSE06-D3(BJ)": -0.45}, {"member": "Ru(EtCp)₂ [bis(ethylcyclopentadienyl)ruthenium]", "r²SCAN+rVV10": -0.71, "rev-vdW-DF2": -0.57, "optB88-vdW": -0.9, "HSE06-D3(BJ)": -0.58}, {"member": "Ru(tmm)(CO)₃ [tricarbonyl(trimethylenemethane)ruthenium]", "r²SCAN+rVV10": -0.56, "rev-vdW-DF2": -0.44, "optB88-vdW": -0.69, "HSE06-D3(BJ)": -0.45}, {"member": "RuO₄ [ruthenium tetroxide]", "r²SCAN+rVV10": -0.49, "rev-vdW-DF2": -0.35, "optB88-vdW": -0.56, "HSE06-D3(BJ)": -0.37}], "agreement": {"margin": 0.1, "all methods": {"on_each_member's_sign": {"agree": 9, "disagree": 0}, "on_each_pair's_order": {"agree": 16, "disagree": 1, "too_close_to_tell": 19}}, "rev-vdW-DF2 against r²SCAN+rVV10": {"on_each_member's_sign": {"agree": 9, "disagree": 0}, "on_each_pair's_order": {"agree": 18, "disagree": 0, "too_close_to_tell": 18}, "mean_difference": 0.176, "mean_absolute_difference_as_percent_of_the_mean_size": 27.2, "mean_absolute_difference_in_changes_between_members_as_percent_of_their_mean_size": 39.7}, "optB88-vdW against r²SCAN+rVV10": {"on_each_member's_sign": {"agree": 9, "disagree": 0}, "on_each_pair's_order": {"agree": 19, "disagree": 1, "too_close_to_tell": 16}, "mean_difference": -0.119, "mean_absolute_difference_as_percent_of_the_mean_size": 20.8, "mean_absolute_difference_in_changes_between_members_as_percent_of_their_mean_size": 64.2}, "HSE06-D3(BJ) against r²SCAN+rVV10": {"on_each_member's_sign": {"agree": 9, "disagree": 0}, "on_each_pair's_order": {"agree": 21, "disagree": 0, "too_close_to_tell": 15}, "mean_difference": 0.113, "mean_absolute_difference_as_percent_of_the_mean_size": 17.6, "mean_absolute_difference_in_changes_between_members_as_percent_of_their_mean_size": 27.8}}}, {"quantity": "the energy of the fastest reaction's top on the full layer, from the reactants, in eV", "methods_and_checks": ["Plane-wave PAW DFT on slabs in the DFT code. Learned potentials proposed the structures, r²SCAN+rVV10 converged them, and any other method is a single point on those. Energies have no zero-point terms. Each member has the fastest of its searched reactions, by transition-state theory at 250 °C and 10 Pa, so the sort can change along the series. A product can fall back until its by-product leaves, or until a further step uses it up, which is assumed to take a second. An H atom that splits off an arriving molecule on a metal is assumed not to return. The layer is one packing in a small periodic cell, on an ideal slab, and a missing molecule repeats in every cell. A real layer has a range of gaps, and boundaries and dirt, and can spread aside to make room. A co-reactant can also change it, as by hydrolysing a silane's remaining ligands. So these numbers don't say whether a real film grows. No barrier in a layer has been checked against a measurement. Forty cases on layers were searched again, from another seed and with twice the effort. In r²SCAN+rVV10, 76 bound states moved by 0.06 eV on average (5% of the binding), and three were lower by 0.2 to 0.9 eV. 126 reactions' tops moved by 0.15 eV (13% of their mean distance from the gas's level): 12 were lower by 0.2 to 1.3 eV, and 14 higher by 0.2 to 1.0. So the fastest rate at 250 °C moved over a hundredfold on 17 of 75 faces. Both searches share their potentials and their rules for sites, and can miss the same path. These are calculated steps on ideal slabs, and no forecast of whether or where a film grows, even where the methods agree. A rule that we built on such steps called 22 of 50 published cases of selective deposition rightly (44%), where always saying “no selectivity” gets 25."], "members": [{"member": "Hf(NMe₂)₄ [tetrakis(dimethylamido)hafnium]", "note": "N–H* + Hf(NMe₂)₄ → N–Hf(NMe₂)₃* + HNMe₂.", "r²SCAN+rVV10": 1.13, "rev-vdW-DF2": 1.63, "optB88-vdW": 1.1, "HSE06-D3(BJ)": 1.6}, {"member": "HfCl₄ [hafnium tetrachloride]", "note": "N–H* + HfCl₄ → N–HfCl₃* + HCl.", "r²SCAN+rVV10": 0.83, "rev-vdW-DF2": 1.07, "optB88-vdW": 0.83, "HSE06-D3(BJ)": 0.93}, {"member": "HfCp(NMe₂)₃ [(cyclopentadienyl)tris(dimethylamido)hafnium]", "note": "N–H* + HfCp(NMe₂)₃ → N–Hf(C₅H₅)(NMe₂)₂* + HNMe₂.", "r²SCAN+rVV10": 1.13, "rev-vdW-DF2": 1.53, "optB88-vdW": 1.02, "HSE06-D3(BJ)": 1.4}, {"member": "Mo(CO)₆ [hexacarbonylmolybdenum]", "note": "[C₅HF₆O₂]* + Mo(CO)₆ → [C₅HF₆O₂]Mo(CO)₅* + CO, where the inhibitor's group is in square brackets.", "r²SCAN+rVV10": 1.11, "rev-vdW-DF2": 1.33, "optB88-vdW": 1.04, "HSE06-D3(BJ)": 1.33, "ωB97M-V": 1.14}, {"member": "MoCl₅ [molybdenum pentachloride]", "note": "N–H* + MoCl₅ → N–MoCl₄* + HCl.", "r²SCAN+rVV10": 0.65, "rev-vdW-DF2": 0.92, "optB88-vdW": 0.63, "HSE06-D3(BJ)": 0.66}, {"member": "MoO₂Cl₂ [dichlorodioxomolybdenum]", "note": "N–H* + MoO₂Cl₂ → N–MoO₂Cl* + HCl.", "r²SCAN+rVV10": 0.47, "rev-vdW-DF2": 0.75, "optB88-vdW": 0.53, "HSE06-D3(BJ)": 0.55}, {"member": "Ru(EtCp)₂ [bis(ethylcyclopentadienyl)ruthenium]", "note": "N–H* + Ru(EtCp)₂ → N–Ru(EtCp)* + EtCpH.", "r²SCAN+rVV10": 2.53, "rev-vdW-DF2": 2.66, "optB88-vdW": 2.22, "HSE06-D3(BJ)": 2.89}, {"member": "Ru(tmm)(CO)₃ [tricarbonyl(trimethylenemethane)ruthenium]", "note": "[C₅HF₆O₂]* + Ru(tmm)(CO)₃ → [C₅HF₆O₂]Ru(tmm)(CO)₂* + CO, where the inhibitor's group is in square brackets.", "r²SCAN+rVV10": 1.56, "rev-vdW-DF2": 1.78, "optB88-vdW": 1.36, "HSE06-D3(BJ)": 1.76}, {"member": "RuO₄ [ruthenium tetroxide]", "note": "[C₅HF₆O₂]* + RuO₄ → [C₅HF₆O₂]O₂RuO₂*, where the inhibitor's group is in square brackets.", "r²SCAN+rVV10": 0.02, "rev-vdW-DF2": 0.12, "optB88-vdW": -0.03, "HSE06-D3(BJ)": 0.08}], "agreement": {"margin": 0.1, "all methods": {"on_each_member's_sign": {"agree": 8, "disagree": 0, "too_close_to_tell": 1}, "on_each_pair's_order": {"agree": 32, "disagree": 0, "too_close_to_tell": 4}}, "rev-vdW-DF2 against r²SCAN+rVV10": {"on_each_member's_sign": {"agree": 8, "disagree": 0, "too_close_to_tell": 1}, "on_each_pair's_order": {"agree": 33, "disagree": 0, "too_close_to_tell": 3}, "mean_difference": 0.262, "mean_absolute_difference_as_percent_of_the_mean_size": 25.0, "mean_absolute_difference_in_changes_between_members_as_percent_of_their_mean_size": 17.7}, "optB88-vdW against r²SCAN+rVV10": {"on_each_member's_sign": {"agree": 8, "disagree": 0, "too_close_to_tell": 1}, "on_each_pair's_order": {"agree": 32, "disagree": 0, "too_close_to_tell": 4}, "mean_difference": -0.0811, "mean_absolute_difference_as_percent_of_the_mean_size": 9.0, "mean_absolute_difference_in_changes_between_members_as_percent_of_their_mean_size": 15.8}, "HSE06-D3(BJ) against r²SCAN+rVV10": {"on_each_member's_sign": {"agree": 8, "disagree": 0, "too_close_to_tell": 1}, "on_each_pair's_order": {"agree": 33, "disagree": 0, "too_close_to_tell": 3}, "mean_difference": 0.197, "mean_absolute_difference_as_percent_of_the_mean_size": 18.8, "mean_absolute_difference_in_changes_between_members_as_percent_of_their_mean_size": 22.2}}}, {"quantity": "the whole precursor's adsorption energy on the layer with one molecule missing, in eV", "methods_and_checks": ["Plane-wave PAW DFT on slabs in the DFT code. Learned potentials proposed the structures, r²SCAN+rVV10 converged them, and any other method is a single point on those. Energies have no zero-point terms. Each member has the fastest of its searched reactions, by transition-state theory at 250 °C and 10 Pa, so the sort can change along the series. A product can fall back until its by-product leaves, or until a further step uses it up, which is assumed to take a second. An H atom that splits off an arriving molecule on a metal is assumed not to return. The layer is one packing in a small periodic cell, on an ideal slab, and a missing molecule repeats in every cell. A real layer has a range of gaps, and boundaries and dirt, and can spread aside to make room. A co-reactant can also change it, as by hydrolysing a silane's remaining ligands. So these numbers don't say whether a real film grows. No barrier in a layer has been checked against a measurement. Forty cases on layers were searched again, from another seed and with twice the effort. In r²SCAN+rVV10, 76 bound states moved by 0.06 eV on average (5% of the binding), and three were lower by 0.2 to 0.9 eV. 126 reactions' tops moved by 0.15 eV (13% of their mean distance from the gas's level): 12 were lower by 0.2 to 1.3 eV, and 14 higher by 0.2 to 1.0. So the fastest rate at 250 °C moved over a hundredfold on 17 of 75 faces. Both searches share their potentials and their rules for sites, and can miss the same path. These are calculated steps on ideal slabs, and no forecast of whether or where a film grows, even where the methods agree. A rule that we built on such steps called 22 of 50 published cases of selective deposition rightly (44%), where always saying “no selectivity” gets 25."], "members": [{"member": "Hf(NMe₂)₄ [tetrakis(dimethylamido)hafnium]", "r²SCAN+rVV10": -1.04, "rev-vdW-DF2": -0.9, "optB88-vdW": -1.32, "HSE06-D3(BJ)": -1.06}, {"member": "HfCl₄ [hafnium tetrachloride]", "r²SCAN+rVV10": -1.86, "rev-vdW-DF2": -1.54, "optB88-vdW": -1.82, "HSE06-D3(BJ)": -2.07, "ωB97M-V": -2.09}, {"member": "HfCp(NMe₂)₃ [(cyclopentadienyl)tris(dimethylamido)hafnium]", "r²SCAN+rVV10": -1.16, "rev-vdW-DF2": -0.97, "optB88-vdW": -1.4, "HSE06-D3(BJ)": -1.14}, {"member": "Mo(CO)₆ [hexacarbonylmolybdenum]", "r²SCAN+rVV10": -0.72, "rev-vdW-DF2": -0.56, "optB88-vdW": -0.89, "HSE06-D3(BJ)": -0.73, "ωB97M-V": -0.79}, {"member": "MoCl₅ [molybdenum pentachloride]", "r²SCAN+rVV10": -1.26, "rev-vdW-DF2": -1.09, "optB88-vdW": -1.33, "HSE06-D3(BJ)": -1.46}, {"member": "MoO₂Cl₂ [dichlorodioxomolybdenum]", "r²SCAN+rVV10": -1.2, "rev-vdW-DF2": -0.98, "optB88-vdW": -1.22, "HSE06-D3(BJ)": -1.37}, {"member": "Ru(EtCp)₂ [bis(ethylcyclopentadienyl)ruthenium]", "r²SCAN+rVV10": -1.23, "rev-vdW-DF2": -1.08, "optB88-vdW": -1.49, "HSE06-D3(BJ)": -1.27}, {"member": "Ru(tmm)(CO)₃ [tricarbonyl(trimethylenemethane)ruthenium]", "r²SCAN+rVV10": -0.78, "rev-vdW-DF2": -0.66, "optB88-vdW": -0.94, "HSE06-D3(BJ)": -0.82, "ωB97M-V": -0.83}, {"member": "RuO₄ [ruthenium tetroxide]", "r²SCAN+rVV10": -0.79, "rev-vdW-DF2": -0.64, "optB88-vdW": -0.86, "HSE06-D3(BJ)": -0.65}], "agreement": {"margin": 0.1, "all methods": {"on_each_member's_sign": {"agree": 9, "disagree": 0}, "on_each_pair's_order": {"agree": 24, "disagree": 2, "too_close_to_tell": 10}}, "rev-vdW-DF2 against r²SCAN+rVV10": {"on_each_member's_sign": {"agree": 9, "disagree": 0}, "on_each_pair's_order": {"agree": 25, "disagree": 0, "too_close_to_tell": 11}, "mean_difference": 0.18, "mean_absolute_difference_as_percent_of_the_mean_size": 16.1, "mean_absolute_difference_in_changes_between_members_as_percent_of_their_mean_size": 16.2}, "optB88-vdW against r²SCAN+rVV10": {"on_each_member's_sign": {"agree": 9, "disagree": 0}, "on_each_pair's_order": {"agree": 24, "disagree": 0, "too_close_to_tell": 12}, "mean_difference": -0.137, "mean_absolute_difference_as_percent_of_the_mean_size": 13.0, "mean_absolute_difference_in_changes_between_members_as_percent_of_their_mean_size": 34.7}, "HSE06-D3(BJ) against r²SCAN+rVV10": {"on_each_member's_sign": {"agree": 9, "disagree": 0}, "on_each_pair's_order": {"agree": 26, "disagree": 0, "too_close_to_tell": 10}, "mean_difference": -0.0589, "mean_absolute_difference_as_percent_of_the_mean_size": 8.5, "mean_absolute_difference_in_changes_between_members_as_percent_of_their_mean_size": 34.1}, "ωB97M-V against r²SCAN+rVV10": {"on_each_member's_sign": {"agree": 3, "disagree": 0}, "on_each_pair's_order": {"agree": 2, "disagree": 0, "too_close_to_tell": 1}, "mean_difference": -0.117, "mean_absolute_difference_as_percent_of_the_mean_size": 10.4, "mean_absolute_difference_in_changes_between_members_as_percent_of_their_mean_size": 15.8}}}, {"quantity": "the energy of the fastest reaction's top on the layer with one molecule missing, from the reactants, in eV", "methods_and_checks": ["Plane-wave PAW DFT on slabs in the DFT code. Learned potentials proposed the structures, r²SCAN+rVV10 converged them, and any other method is a single point on those. Energies have no zero-point terms. Each member has the fastest of its searched reactions, by transition-state theory at 250 °C and 10 Pa, so the sort can change along the series. A product can fall back until its by-product leaves, or until a further step uses it up, which is assumed to take a second. An H atom that splits off an arriving molecule on a metal is assumed not to return. The layer is one packing in a small periodic cell, on an ideal slab, and a missing molecule repeats in every cell. A real layer has a range of gaps, and boundaries and dirt, and can spread aside to make room. A co-reactant can also change it, as by hydrolysing a silane's remaining ligands. So these numbers don't say whether a real film grows. No barrier in a layer has been checked against a measurement. Forty cases on layers were searched again, from another seed and with twice the effort. In r²SCAN+rVV10, 76 bound states moved by 0.06 eV on average (5% of the binding), and three were lower by 0.2 to 0.9 eV. 126 reactions' tops moved by 0.15 eV (13% of their mean distance from the gas's level): 12 were lower by 0.2 to 1.3 eV, and 14 higher by 0.2 to 1.0. So the fastest rate at 250 °C moved over a hundredfold on 17 of 75 faces. Both searches share their potentials and their rules for sites, and can miss the same path. These are calculated steps on ideal slabs, and no forecast of whether or where a film grows, even where the methods agree. A rule that we built on such steps called 22 of 50 published cases of selective deposition rightly (44%), where always saying “no selectivity” gets 25."], "members": [{"member": "Hf(NMe₂)₄ [tetrakis(dimethylamido)hafnium]", "note": "N–H* + Hf(NMe₂)₄ → N–Hf(NMe₂)₃* + HNMe₂.", "r²SCAN+rVV10": -0.51, "rev-vdW-DF2": -0.29, "optB88-vdW": -0.71, "HSE06-D3(BJ)": -0.53}, {"member": "HfCl₄ [hafnium tetrachloride]", "note": "N–H* + HfCl₄ → N–HfCl₃* + HCl.", "r²SCAN+rVV10": -0.48, "rev-vdW-DF2": -0.27, "optB88-vdW": -0.51, "HSE06-D3(BJ)": -0.77, "ωB97M-V": -0.74}, {"member": "HfCp(NMe₂)₃ [(cyclopentadienyl)tris(dimethylamido)hafnium]", "note": "N–H* + HfCp(NMe₂)₃ → N–Hf(C₅H₅)(NMe₂)₂* + HNMe₂.", "r²SCAN+rVV10": -0.45, "rev-vdW-DF2": -0.25, "optB88-vdW": -0.65, "HSE06-D3(BJ)": -0.45}, {"member": "Mo(CO)₆ [hexacarbonylmolybdenum]", "note": "[C₅HF₆O₂]* + Mo(CO)₆ → [C₅HF₆O₂]Mo(CO)₅* + CO, where the inhibitor's group is in square brackets.", "r²SCAN+rVV10": 0.78, "rev-vdW-DF2": 0.95, "optB88-vdW": 0.6, "HSE06-D3(BJ)": 0.77, "ωB97M-V": 0.68}, {"member": "MoCl₅ [molybdenum pentachloride]", "note": "N–H* + MoCl₅ → N–MoCl₄* + HCl.", "r²SCAN+rVV10": -0.1, "rev-vdW-DF2": 0.0, "optB88-vdW": -0.23, "HSE06-D3(BJ)": -0.21}, {"member": "MoO₂Cl₂ [dichlorodioxomolybdenum]", "note": "N–H* + MoO₂Cl₂ → N–MoO₂Cl* + HCl. Its top is a constrained structure, and no saddle.", "r²SCAN+rVV10": -0.07, "rev-vdW-DF2": 0.06, "optB88-vdW": -0.17, "HSE06-D3(BJ)": -0.35}, {"member": "Ru(EtCp)₂ [bis(ethylcyclopentadienyl)ruthenium]", "note": "N–H* + Ru(EtCp)₂ → N–Ru(EtCp)* + EtCpH.", "r²SCAN+rVV10": 1.43, "rev-vdW-DF2": 1.47, "optB88-vdW": 1.03, "HSE06-D3(BJ)": 1.56}, {"member": "Ru(tmm)(CO)₃ [tricarbonyl(trimethylenemethane)ruthenium]", "note": "N–H* + Ru(tmm)(CO)₃ → N–Ru(CO)₃(tmm·H)*.", "r²SCAN+rVV10": 0.39, "rev-vdW-DF2": 0.41, "optB88-vdW": 0.1, "HSE06-D3(BJ)": 0.39, "ωB97M-V": 0.59}, {"member": "RuO₄ [ruthenium tetroxide]", "note": "[C₅HF₆O₂]* + RuO₄ → [C₅HF₆O₂]O₂RuO₂*, where the inhibitor's group is in square brackets.", "r²SCAN+rVV10": -0.08, "rev-vdW-DF2": 0.02, "optB88-vdW": -0.08, "HSE06-D3(BJ)": 0.03}], "agreement": {"margin": 0.1, "all methods": {"on_each_member's_sign": {"agree": 5, "disagree": 0, "too_close_to_tell": 4}, "on_each_pair's_order": {"agree": 28, "disagree": 2, "too_close_to_tell": 6}}, "rev-vdW-DF2 against r²SCAN+rVV10": {"on_each_member's_sign": {"agree": 6, "disagree": 0, "too_close_to_tell": 3}, "on_each_pair's_order": {"agree": 30, "disagree": 0, "too_close_to_tell": 6}, "mean_difference": 0.132, "mean_absolute_difference_as_percent_of_the_mean_size": 27.7, "mean_absolute_difference_in_changes_between_members_as_percent_of_their_mean_size": 11.9}, "optB88-vdW against r²SCAN+rVV10": {"on_each_member's_sign": {"agree": 5, "disagree": 0, "too_close_to_tell": 4}, "on_each_pair's_order": {"agree": 30, "disagree": 0, "too_close_to_tell": 6}, "mean_difference": -0.17, "mean_absolute_difference_as_percent_of_the_mean_size": 35.7, "mean_absolute_difference_in_changes_between_members_as_percent_of_their_mean_size": 20.0}, "HSE06-D3(BJ) against r²SCAN+rVV10": {"on_each_member's_sign": {"agree": 6, "disagree": 0, "too_close_to_tell": 3}, "on_each_pair's_order": {"agree": 29, "disagree": 0, "too_close_to_tell": 7}, "mean_difference": -0.0522, "mean_absolute_difference_as_percent_of_the_mean_size": 22.1, "mean_absolute_difference_in_changes_between_members_as_percent_of_their_mean_size": 23.3}, "ωB97M-V against r²SCAN+rVV10": {"on_each_member's_sign": {"agree": 3, "disagree": 0}, "on_each_pair's_order": {"agree": 2, "disagree": 0, "too_close_to_tell": 1}, "mean_difference": -0.0533, "mean_absolute_difference_as_percent_of_the_mean_size": 33.9, "mean_absolute_difference_in_changes_between_members_as_percent_of_their_mean_size": 36.5}}}]}